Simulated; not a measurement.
{"material": "Fm-3m K₂SiF₆(110) on P2₁/c La₂Si₂O₇(011)", "family": "junctions of semiconductors and insulators", "design": {"substrate": "La2Si2O7", "film": "K2SiF6", "fit": 1}, "method": "One abrupt interface between two stoichiometric slabs in vacuum, at 0 K, with the film strained to the substrate. Indices are on the axes of each space group's standard setting. Each crystal was relaxed beforehand in r²SCAN+rVV10 in VASP. The learned potential PET-MAD ranked its faces and endings, and with D3 chose the arrangement, and but for magnetic metals and some other magnets set the film's thinning and inner displacements and each slab's far face, which DFT holds as they are. r²SCAN+rVV10 in our DFT code (PAW, 480 eV, dipole correction) relaxed up to 6 Å on each side of the interface, and the same atoms of each slab alone, for up to three pairs of endings. The values are those of the pair with the highest work of separation less the cost of its two cuts, which is the potential's less what the bare slabs gain in DFT. Band edges are those of the unstrained bulk crystals in HSE06, plus any spin–orbit shift from r²SCAN in VASP, lined up by the atoms' potentials in each slab's middle, and followed to the interface along any field there.", "check_against_measurements": {"summary": "The valence offsets were compared with published measurements on 103 pairs, whatever face was measured, and the conduction offsets on 40, many of them derived from measured gaps. They were 0.91 and 0.93 eV off (root mean square). Half of the valence offsets were within 0.38 eV, but 19 missed by over 1 eV, and the worst by 3.9 eV. Sorted afterwards, those with a face that is said to be made neutral by a partly filled plane, or with a warning of a field, did no better than predicting no change, and those with a gap of over 6 eV were about 1.2 eV off. The work and the dipole are unchecked. About a fifth of the library was added after this comparison: most of its magnets, ordered alloys and semimetals, every crystal of over 24 atoms, and those with Pr, Nd or a noble gas.", "properties": {"valence offset": {"bar": "missed, with a mean error in a change of 0.92 eV, against a bar of 0.35 and 1.76 for predicting no change", "least_change_taken_as_resolved": "0.95 eV"}, "conduction offset": {"bar": "missed, with a mean error in a change of 0.70 eV, against a bar of 0.35 and 1.42 for predicting no change", "least_change_taken_as_resolved": "0.95 eV"}}}, "known_limit": "Our DFT code often warns that a k-mesh, which is shifted off Γ, lacks the crystal's symmetry. For 107 bulk crystals with that warning, the HSE06 gaps were within 0.1 eV of VASP's. Its effect on the slabs is untested.", "warnings": ["Only those faces of La₂Si₂O₇ that have small cells were tried, so it may have one of lower energy.", "Nothing tests how far the two crystals would react in time, or whether this interface could be grown. Other faces, endings or oxygen contents can give very different values."], "caution": "Some of these results are doubtful; see the notes after them.", "substrate": {"formula": "La2Si2O7", "space_group": "P2_1/c", "lattice_lengths_A": [5.424, 8.746, 14.177], "face": "(011)", "cells_in_the_ending": 1, "outer_planes_before_relaxing": "La, La at 0.4 Å, O₂ at 0.9 Å, O₃ at 1.4 Å (the cut goes through a plane of La₂O, and leaves it partly filled, with La)", "on_the_relaxed_bare_face": "each element's outermost atom lies at a depth of 0.0 Å for La, 0.2 Å for O and 1.2 Å for Si", "hse06_gap_eV": 6.95, "r2scan_rvv10_gap_without_spin_orbit_coupling_eV": 5.57, "spin_orbit_coupling_included": true, "bare_ionisation_energy_eV": 5.21, "bare_electron_affinity_eV": -1.74}, "film": {"formula": "K2SiF6", "space_group": "Fm-3m", "lattice_lengths_A": [7.905, 7.905, 7.905], "face": "(110)", "cells_in_the_ending": 1, "outer_planes_before_relaxing": "F₂, K₂SiF₂ at 1.2 Å, F₂ at 2.4 Å, F₂ at 2.8 Å", "on_the_relaxed_bare_face": "each element's outermost atom lies at a depth of 0.0 Å for F, 1.1 Å for Si and 1.2 Å for K", "note": "The lattice lengths are the unstrained crystal's, and the bare levels the strained film's.", "hse06_gap_eV": 10.2, "r2scan_rvv10_gap_without_spin_orbit_coupling_eV": 8.76, "spin_orbit_coupling_included": false, "bare_ionisation_energy_eV": 10.36, "bare_electron_affinity_eV": 0.16}, "fit": "2 cells of K₂SiF₆(110) on 1 of La₂Si₂O₇(011), with [1-10] along [100], in 85.6 Å² and 258 atoms; the film is strained by −0.1% and −3.0% in the plane and +1.3% along its normal", "values": {"valence_offset_eV": -3.46, "conduction_offset_eV": -0.21, "work_of_separation_J_per_m2": 0.81, "shortest_distance_across_A": 2.59, "interface_dipole_eV": 1.69, "alignment": "staggered (type II), with the lower conduction edge in K₂SiF₆ and the higher valence edge in La₂Si₂O₇"}, "standard_errors": {}, "definitions": {"valence_offset_eV": "The film's valence edge less the substrate's.", "conduction_offset_eV": "The film's conduction edge less the substrate's.", "work_of_separation_J_per_m2": "The energy to part the interface into two relaxed slabs, with the film still strained.", "shortest_distance_across_A": "The shortest distance between an atom of the substrate and one of the film.", "interface_dipole_eV": "How far joining raises the film's levels against the substrate's, from where a common vacuum level puts them."}, "search": ["the learned potential PET-MAD, with D3's dispersion, relaxed 32 placings, and has a work of separation of 0.91 J/m² for this one", "La₂Si₂O₇ ends, before relaxing and in one cell of its face, in La, La at 0.4 Å, O₂ at 0.9 Å, O₃ at 1.4 Å (the cut goes through a plane of La₂O, and leaves it partly filled, with La)", "K₂SiF₆ ends, before relaxing and in one cell of its face, in F₂, K₂SiF₂ at 1.2 Å, F₂ at 2.4 Å, F₂ at 2.8 Å"], "other_endings": [], "bonding": "shortest distance across 2.59 Å (F–La, the film's atom first); contacts within 1.17 times their covalent radii and 0.7 Å of both atoms' shortest: F–La 7.0 per nm² at 2.59–2.82 Å, K–O 10.5 per nm² at 2.60–3.04 Å, Si–La 1.2 per nm² at 3.41 Å, K–Si 1.2 per nm² at 3.44 Å", "structure": {"cell_A": [[5.424, 0.0, 0.0], [-0.094, 15.782, 0.0], [0.0, 0.0, 56.0]], "symbols": "La La O O O O O La O Si O O Si O Si Si O O O La O O O O La O O O Si Si O Si O O Si O La O O O O O La La La La O O O O O La O Si O O Si O Si Si O O O La O O O O La O O O Si Si O Si O O Si O La O O O O O La La La La O O O O O La O Si O O Si O Si Si O O O La O O O O La O O O Si Si O Si O O Si O La O O O O O La La F F K K Si F F F F F F K K Si F F F F F F K K Si F F F F F F K K Si F F F F F F K K Si F F F F F F K K Si F F F F F F K K Si F F F F F F K K Si F F F F F F K K Si F F F F F F K K Si F F F F F F K K Si F F F F F F K K Si F F F F F F K K Si F F F F F F K K Si F F F F", "substrate_atoms": 132, "positions_from_the_learned_potential_A": [[4.16, 8.81, 7.2], [4.36, 2.79, 7.4], [2.6, 10.46, 7.41], [-0.06, 10.71, 7.77], [1.25, 2.45, 7.63], [4.0, 0.8, 8.01], [0.51, 7.66, 7.85], [3.93, 12.67, 8.4], [2.92, 4.25, 8.6], [1.4, 10.67, 8.51], [3.04, 7.55, 8.72], [0.16, 4.46, 8.67], [1.49, 3.54, 8.8], [5.3, 14.54, 9.08], [1.48, 7.85, 9.15], [4.06, 15.57, 9.26], [1.75, 12.05, 9.24], [2.79, 14.56, 9.39], [1.4, 9.43, 9.58], [4.2, 5.78, 10.05], [1.45, 2.93, 10.35], [1.0, 6.94, 10.38], [4.53, 12.32, 10.49], [4.27, 0.71, 10.61], [1.28, 13.65, 10.99], [3.96, 10.02, 11.57], [2.75, 4.85, 11.73], [3.74, 7.36, 11.82], [1.52, 3.78, 11.73], [4.14, 11.61, 11.88], [0.16, 4.64, 12.01], [4.21, 0.27, 12.16], [-0.08, 15.01, 12.51], [2.79, 12.22, 12.54], [3.97, 8.76, 12.56], [2.75, 15.26, 12.59], [1.4, 6.82, 12.71], [-0.04, 11.92, 12.88], [1.87, 2.88, 13.02], [4.5, 1.54, 13.12], [5.34, 8.67, 13.45], [2.75, 8.84, 13.66], [4.08, 3.81, 13.85], [1.36, 0.88, 14.01], [4.07, 13.66, 14.28], [1.35, 10.73, 14.44], [2.68, 5.7, 14.63], [0.09, 5.87, 14.84], [0.93, 13.0, 15.18], [3.55, 11.66, 15.27], [0.04, 2.62, 15.42], [4.02, 7.72, 15.58], [2.58, 15.06, 15.71], [1.45, 5.78, 15.74], [2.63, 2.32, 15.75], [-0.01, 15.32, 15.78], [1.21, 14.27, 16.13], [5.3, 9.88, 16.24], [1.28, 2.92, 16.43], [3.94, 10.74, 16.53], [1.74, 7.15, 16.54], [2.71, 9.69, 16.64], [1.45, 4.51, 16.74], [4.11, 0.99, 17.22], [1.22, 13.83, 17.69], [0.89, 2.11, 17.76], [4.54, 7.59, 17.81], [4.11, 11.64, 17.88], [1.32, 8.71, 18.35], [3.98, 5.18, 18.83], [2.71, 0.0, 18.93], [3.69, 2.54, 19.04], [1.39, 14.73, 19.04], [4.15, 6.77, 19.14], [0.03, 15.59, 19.33], [4.12, 11.21, 19.44], [5.34, 10.16, 19.79], [2.79, 7.38, 19.82], [3.97, 3.91, 19.84], [2.75, 10.42, 19.87], [1.4, 1.97, 19.99], [5.38, 7.08, 20.16], [1.78, 13.81, 20.3], [4.4, 12.47, 20.4], [5.34, 3.82, 20.73], [2.75, 3.99, 20.94], [3.98, 14.75, 21.13], [1.26, 11.81, 21.29], [4.07, 8.82, 21.56], [1.35, 5.88, 21.72], [2.68, 0.85, 21.91], [0.09, 1.02, 22.12], [0.93, 8.15, 22.46], [3.55, 6.81, 22.55], [-0.05, 13.55, 22.7], [4.02, 2.88, 22.86], [2.58, 10.21, 22.99], [1.45, 0.93, 23.0], [2.54, 13.26, 22.99], [-0.0, 10.46, 23.03], [1.22, 9.42, 23.41], [5.27, 5.03, 23.53], [1.2, 13.86, 23.68], [3.92, 5.91, 23.82], [1.68, 2.34, 23.73], [2.69, 4.84, 23.82], [1.37, 15.45, 24.0], [4.05, 11.85, 24.58], [1.19, 8.99, 24.96], [0.82, 13.11, 25.03], [4.36, 2.84, 25.28], [4.02, 6.84, 25.15], [1.29, 3.84, 25.54], [4.06, 0.35, 25.97], [2.57, 10.9, 26.24], [3.62, 13.48, 26.27], [1.28, 9.92, 26.31], [3.95, 1.89, 26.52], [0.0, 10.91, 26.42], [4.03, 6.2, 26.67], [-0.0, 5.38, 26.75], [2.4, 2.13, 27.03], [3.95, 14.87, 27.0], [2.65, 5.37, 26.77], [1.39, 12.91, 27.2], [4.95, 2.03, 27.8], [1.36, 8.93, 27.58], [4.04, 7.23, 27.93], [-0.06, 14.83, 27.82], [2.75, 15.06, 28.1], [1.33, 6.79, 28.08], [1.27, 0.84, 28.63], [0.11, 12.36, 48.8], [2.55, 12.36, 48.8], [4.05, 10.44, 47.6], [4.09, 6.38, 47.59], [1.33, 12.35, 47.67], [1.37, 6.16, 47.61], [1.33, 10.65, 47.62], [2.52, 12.35, 46.42], [0.15, 12.35, 46.42], [2.88, 8.41, 46.03], [5.25, 8.41, 46.03], [1.36, 6.36, 44.78], [1.35, 10.45, 44.78], [4.07, 8.41, 44.81], [4.06, 10.1, 44.81], [4.07, 6.71, 44.82], [5.26, 8.41, 43.62], [2.87, 8.4, 43.62], [0.14, 12.35, 43.11], [2.53, 12.36, 43.11], [4.05, 10.34, 41.91], [4.09, 6.47, 41.91], [1.33, 12.35, 41.91], [1.38, 6.14, 41.91], [1.34, 10.67, 41.91], [2.53, 12.35, 40.7], [0.14, 12.35, 40.7], [2.87, 8.4, 40.28], [5.27, 8.41, 40.28], [1.36, 6.4, 39.08], [1.35, 10.41, 39.08], [4.07, 8.41, 39.08], [4.06, 10.09, 39.08], [4.08, 6.72, 39.08], [5.27, 8.41, 37.87], [2.87, 8.4, 37.87], [0.14, 12.35, 37.45], [2.53, 12.36, 37.45], [4.05, 10.34, 36.25], [4.09, 6.47, 36.25], [1.33, 12.35, 36.25], [1.38, 6.14, 36.25], [1.34, 10.67, 36.25], [2.53, 12.35, 35.04], [0.14, 12.35, 35.04], [2.87, 8.4, 34.65], [5.26, 8.41, 34.66], [1.36, 6.49, 33.56], [1.35, 10.38, 33.4], [4.07, 8.44, 33.45], [4.07, 10.11, 33.48], [4.07, 6.72, 33.45], [5.27, 8.4, 32.26], [2.87, 8.4, 32.26], [0.11, 12.19, 31.66], [2.5, 12.21, 31.68], [4.0, 9.89, 28.4], [4.08, 6.63, 30.78], [1.31, 12.01, 30.52], [1.37, 6.33, 30.73], [1.32, 10.37, 30.61], [2.53, 11.96, 29.28], [0.14, 11.96, 29.25], [0.16, 4.46, 48.8], [2.6, 4.47, 48.8], [4.09, 2.54, 47.6], [4.04, 14.27, 47.59], [1.38, 4.46, 47.67], [1.33, 14.06, 47.61], [1.38, 2.76, 47.62], [2.56, 4.46, 46.42], [0.19, 4.46, 46.42], [2.93, 0.51, 46.03], [5.3, 0.52, 46.03], [1.32, 14.25, 44.78], [1.39, 2.56, 44.78], [4.11, 0.52, 44.81], [4.11, 2.21, 44.81], [4.03, 14.6, 44.82], [5.31, 0.52, 43.62], [2.92, 0.51, 43.62], [0.18, 4.46, 43.11], [2.58, 4.46, 43.11], [4.1, 2.45, 41.91], [4.04, 14.36, 41.91], [1.38, 4.46, 41.91], [1.33, 14.04, 41.91], [1.39, 2.78, 41.91], [2.58, 4.46, 40.7], [0.18, 4.46, 40.7], [2.92, 0.51, 40.28], [5.32, 0.52, 40.28], [1.32, 14.29, 39.08], [1.4, 2.52, 39.08], [4.12, 0.52, 39.08], [4.11, 2.2, 39.08], [4.03, 14.61, 39.08], [5.32, 0.52, 37.87], [2.92, 0.51, 37.87], [0.18, 4.46, 37.45], [2.58, 4.46, 37.45], [4.1, 2.45, 36.25], [4.04, 14.36, 36.25], [1.38, 4.46, 36.25], [1.33, 14.04, 36.25], [1.39, 2.78, 36.25], [2.58, 4.46, 35.04], [0.18, 4.46, 35.04], [2.94, 0.48, 34.12], [5.34, 0.47, 34.07], [1.32, 14.1, 33.28], [1.41, 2.56, 33.43], [4.12, 0.5, 32.9], [4.13, 2.19, 32.96], [4.02, 14.61, 32.85], [5.29, 0.55, 31.62], [2.9, 0.56, 31.69], [0.19, 4.49, 31.82], [2.56, 4.5, 31.82], [4.09, 2.76, 30.36], [4.02, 13.95, 30.32], [1.38, 4.6, 30.65], [1.31, 13.75, 30.29], [1.38, 2.88, 30.45], [2.56, 4.73, 29.47], [0.19, 4.73, 29.47]], "relaxed_positions_A": [[4.16, 8.81, 7.2], [4.36, 2.79, 7.4], [2.6, 10.46, 7.41], [-0.06, 10.71, 7.77], [1.25, 2.45, 7.63], [4.0, 0.8, 8.01], [0.51, 7.66, 7.85], [3.93, 12.67, 8.4], [2.92, 4.25, 8.6], [1.4, 10.67, 8.51], [3.04, 7.55, 8.72], [0.16, 4.46, 8.67], [1.49, 3.54, 8.8], [5.3, 14.54, 9.08], [1.48, 7.85, 9.15], [4.06, 15.57, 9.26], [1.75, 12.05, 9.24], [2.79, 14.56, 9.39], [1.4, 9.43, 9.58], [4.2, 5.78, 10.05], [1.45, 2.93, 10.35], [1.0, 6.94, 10.38], [4.53, 12.32, 10.49], [4.27, 0.71, 10.61], [1.28, 13.65, 10.99], [3.96, 10.02, 11.57], [2.75, 4.85, 11.73], [3.74, 7.36, 11.82], [1.52, 3.78, 11.73], [4.14, 11.61, 11.88], [0.16, 4.64, 12.01], [4.21, 0.27, 12.16], [-0.08, 15.01, 12.51], [2.79, 12.22, 12.54], [3.97, 8.76, 12.56], [2.75, 15.26, 12.59], [1.4, 6.82, 12.71], [-0.04, 11.92, 12.88], [1.87, 2.88, 13.02], [4.5, 1.54, 13.12], [5.34, 8.67, 13.45], [2.75, 8.84, 13.66], [4.08, 3.81, 13.85], [1.36, 0.88, 14.01], [4.07, 13.66, 14.28], [1.35, 10.73, 14.44], [2.68, 5.7, 14.63], [0.09, 5.87, 14.84], [0.93, 13.0, 15.18], [3.55, 11.66, 15.27], [0.04, 2.62, 15.42], [4.02, 7.72, 15.58], [2.58, 15.06, 15.71], [1.45, 5.78, 15.74], [2.63, 2.32, 15.75], [-0.01, 15.32, 15.78], [1.21, 14.27, 16.13], [5.3, 9.88, 16.24], [1.28, 2.92, 16.43], [3.94, 10.74, 16.53], [1.74, 7.15, 16.54], [2.71, 9.69, 16.64], [1.45, 4.51, 16.74], [4.11, 0.99, 17.22], [1.22, 13.83, 17.69], [0.89, 2.11, 17.76], [4.54, 7.59, 17.81], [4.11, 11.64, 17.88], [1.32, 8.71, 18.35], [3.98, 5.18, 18.83], [2.71, 0.0, 18.93], [3.69, 2.54, 19.04], [1.39, 14.73, 19.04], [4.15, 6.77, 19.14], [0.03, 15.59, 19.33], [4.12, 11.21, 19.44], [5.34, 10.16, 19.79], [2.79, 7.38, 19.82], [3.97, 3.91, 19.84], [2.75, 10.42, 19.87], [1.4, 1.97, 19.99], [5.38, 7.08, 20.16], [1.78, 13.81, 20.3], [4.4, 12.47, 20.4], [5.34, 3.82, 20.73], [2.75, 3.99, 20.94], [3.98, 14.75, 21.13], [1.26, 11.81, 21.29], [4.07, 8.82, 21.56], [1.35, 5.88, 21.72], [2.68, 0.85, 21.91], [0.09, 1.02, 22.12], [0.93, 8.15, 22.46], [3.55, 6.81, 22.55], [-0.05, 13.55, 22.7], [4.02, 2.88, 22.86], [2.58, 10.21, 22.99], [1.45, 0.93, 22.99], [2.54, 13.26, 23.03], [-0.01, 10.46, 23.06], [1.22, 9.42, 23.41], [5.27, 5.05, 23.57], [1.19, 13.88, 23.69], [3.91, 5.93, 23.83], [1.68, 2.34, 23.72], [2.7, 4.84, 23.84], [1.37, 15.47, 24.01], [4.03, 11.86, 24.55], [1.2, 8.97, 24.97], [0.8, 13.13, 25.05], [4.38, 2.8, 25.29], [4.0, 6.85, 25.18], [1.27, 3.88, 25.49], [4.05, 0.31, 26.02], [2.56, 10.88, 26.26], [3.59, 13.45, 26.34], [1.27, 9.9, 26.31], [3.91, 1.87, 26.52], [0.01, 10.91, 26.43], [4.01, 6.2, 26.7], [-0.02, 5.39, 26.8], [2.34, 2.13, 26.94], [3.93, 14.84, 27.06], [2.64, 5.35, 26.81], [1.37, 12.86, 27.2], [4.82, 2.01, 27.87], [1.33, 8.92, 27.6], [4.0, 7.22, 27.97], [-0.08, 14.79, 27.87], [2.73, 15.05, 28.16], [1.33, 6.77, 28.1], [1.25, 0.87, 28.53], [0.1, 12.29, 48.8], [2.54, 12.3, 48.8], [4.04, 10.37, 47.6], [4.08, 6.32, 47.59], [1.32, 12.29, 47.66], [1.36, 6.1, 47.6], [1.32, 10.59, 47.61], [2.51, 12.29, 46.42], [0.13, 12.29, 46.42], [2.87, 8.34, 46.02], [5.24, 8.35, 46.02], [1.35, 6.3, 44.78], [1.34, 10.38, 44.78], [4.06, 8.34, 44.81], [4.05, 10.04, 44.81], [4.06, 6.65, 44.81], [5.25, 8.35, 43.61], [2.86, 8.34, 43.61], [0.13, 12.29, 43.11], [2.52, 12.29, 43.11], [4.04, 10.28, 41.9], [4.08, 6.4, 41.9], [1.32, 12.29, 41.9], [1.37, 6.08, 41.9], [1.33, 10.6, 41.9], [2.52, 12.29, 40.7], [0.13, 12.28, 40.7], [2.86, 8.34, 40.28], [5.26, 8.35, 40.28], [1.35, 6.33, 39.07], [1.34, 10.35, 39.07], [4.06, 8.34, 39.07], [4.05, 10.03, 39.07], [4.06, 6.66, 39.07], [5.26, 8.34, 37.87], [2.86, 8.34, 37.87], [0.13, 12.29, 37.45], [2.52, 12.29, 37.45], [4.04, 10.28, 36.24], [4.08, 6.4, 36.24], [1.32, 12.29, 36.24], [1.37, 6.08, 36.24], [1.33, 10.6, 36.24], [2.52, 12.29, 35.03], [0.13, 12.28, 35.04], [2.87, 8.32, 34.7], [5.25, 8.33, 34.7], [1.35, 6.42, 33.54], [1.34, 10.32, 33.37], [4.06, 8.36, 33.49], [4.06, 10.03, 33.54], [4.06, 6.64, 33.49], [5.26, 8.33, 32.31], [2.86, 8.33, 32.31], [0.11, 12.15, 31.75], [2.5, 12.17, 31.76], [3.98, 9.9, 28.34], [4.06, 6.61, 30.73], [1.31, 12.01, 30.59], [1.36, 6.28, 30.76], [1.33, 10.37, 30.66], [2.52, 12.0, 29.36], [0.13, 11.98, 29.34], [0.15, 4.4, 48.8], [2.59, 4.4, 48.8], [4.08, 2.48, 47.6], [4.03, 14.21, 47.59], [1.37, 4.4, 47.66], [1.32, 13.99, 47.6], [1.37, 2.7, 47.61], [2.55, 4.4, 46.42], [0.18, 4.4, 46.42], [2.92, 0.45, 46.02], [5.29, 0.46, 46.02], [1.31, 14.19, 44.78], [1.38, 2.49, 44.78], [4.1, 0.45, 44.81], [4.1, 2.14, 44.81], [4.02, 14.54, 44.81], [5.3, 0.45, 43.61], [2.91, 0.45, 43.61], [0.17, 4.4, 43.11], [2.57, 4.4, 43.11], [4.09, 2.39, 41.9], [4.03, 14.3, 41.9], [1.37, 4.4, 41.9], [1.32, 13.97, 41.9], [1.38, 2.71, 41.9], [2.57, 4.4, 40.7], [0.17, 4.39, 40.7], [2.91, 0.45, 40.28], [5.3, 0.46, 40.28], [1.31, 14.22, 39.07], [1.39, 2.46, 39.07], [4.11, 0.45, 39.07], [4.1, 2.13, 39.07], [4.02, 14.55, 39.07], [5.3, 0.45, 37.87], [2.91, 0.45, 37.87], [0.17, 4.4, 37.45], [2.57, 4.4, 37.45], [4.09, 2.39, 36.24], [4.03, 14.3, 36.24], [1.37, 4.4, 36.24], [1.32, 13.97, 36.24], [1.38, 2.71, 36.24], [2.57, 4.4, 35.03], [0.17, 4.39, 35.04], [2.94, 0.44, 34.31], [5.33, 0.43, 34.25], [1.3, 14.1, 33.25], [1.4, 2.48, 33.4], [4.1, 0.47, 33.08], [4.11, 2.16, 33.14], [4.01, 14.57, 33.02], [5.27, 0.53, 31.82], [2.88, 0.53, 31.89], [0.18, 4.45, 31.86], [2.54, 4.46, 31.86], [4.07, 2.69, 30.41], [4.02, 13.95, 30.38], [1.36, 4.54, 30.68], [1.3, 13.75, 30.45], [1.36, 2.82, 30.51], [2.55, 4.67, 29.51], [0.16, 4.68, 29.52]], "largest_force_eV_per_A": 0.054}, "notes_on_the_results": {"warnings": ["Alone, the slab of La₂Si₂O₇ has states deep in its gap, as a face that isn't fully reconstructed does. Its bare levels, the dipole and the work may therefore be far from a real surface's, and so may the line-up where the crystals hardly bond.", "The joined cell has rearranged, moving an atom of K in K₂SiF₆ by 2.3 Å, and another search could end elsewhere.", "The crystals have begun to react or mix, and the values include that. These atoms have lost at least half of their shortest bonds to their own crystal, and are bonded to the other: 1 K of K₂SiF₆ (from F to O)."]}, "run_times": ["structure search with the learned potential PET-MAD and D3 (258 atoms): 1,031 s on 16 vCPUs (AMD EPYC).", "r²SCAN+rVV10 potentials and edges of a bulk crystal in our DFT code, 2 runs (9 to 44 atoms): 5 to 11 s each on 16 vCPUs (AMD EPYC).", "HSE06 band edges of a bulk crystal in our DFT code (44 atoms): 19 s on 60 vCPUs (AMD EPYC).", "HSE06 band edges of a bulk crystal in our DFT code (9 atoms): 10 s on 16 vCPUs (AMD EPYC).", "r²SCAN+rVV10 relaxation of a slab in our DFT code, 3 runs (126 to 258 atoms): 197 to 3,811 s each on 16 vCPUs (AMD EPYC, Intel Xeon).", "r²SCAN+rVV10 single point of a slab in our DFT code, 3 runs (126 to 258 atoms): 78 to 440 s each on 16 vCPUs (Intel Xeon)."]}